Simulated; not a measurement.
{"property": "how strain changes a point defect's energies", "host": "zinc-blende InP", "formula": "InP", "defect": "Be on a site of In paired with Se on a site of P", "symbol": "Be_In–Se_P", "method": "Plane-wave PAW DFT, in a supercell of 256 sites with one k-point away from Γ, Gaussian smearing of 0.01 eV and no symmetry, at 0 K and without vibrations, dispersion or spin–orbit coupling. Each charge starts from its own lowest site, structure and spin, which a search of many sites, rebonded shapes and random moves had found in r²SCAN and HSE06, without strain and with an older build. HSE06 relaxed the atoms to 0.005 eV/Å without strain, and to 0.01 at each strain of the series. DD-r²SCAN and r²SCAN each moved the atoms again, without strain. Each method has its own lattice and elastic constants, and its cutoff's middle is 390 eV in HSE06, 450 eV in DD-r²SCAN and 450 eV in r²SCAN. DD-r²SCAN is a dielectric-dependent global hybrid on r²SCAN, whose 10.3% of exact exchange is the inverse of r²SCAN's optical permittivity. Each relaxed cell was searched for lower electronic states. A strained one starts from the unstrained structure and magnetic order, so another form may come lower under strain. Dipoles come from the stress less the perfect supercell's, averaged over the defect's own symmetry.", "known_error": "Against measurements, and as a share of their mean size, HSE06 missed the volumes of 12 dopants in Si, Ge, GaAs and diamond by 20% on average, the pressure shifts of 16 levels in Si, Ge, GaAs and InP by 19%, and the traceless dipoles of 6 defects in Si and diamond by 26%, with every clear sign right. Most of those levels' shifts are largely the band's own. No other host was checked, and so no oxide or nitride.", "definitions": "Strain and stress are positive in tension. The conventional cell's a lies along x and its b in the plane of x and y, and tensors are listed as xx, yy, zz, yz, xz and xy. The elastic dipole is minus the formation energy's slope in the strain, with the atoms' chemical potentials fixed. The relaxation volume is that energy's slope in the pressure, where 1 Å³ is 6.24 meV/GPa. It's the crystal's change of volume at a fixed number of sites. An atom's listed neighbours are only its nearest, and may leave out bonds that are over about a tenth longer. Under biaxial strain the crystal is a film on the named plane with a free face, and under uniaxial stress a bar along the named direction with free sides, both by linear elasticity. Slopes are for the printed orientation under each equivalent plane or direction. The series takes at each sign the one that lowers the energy most, as if the defect could turn.", "notes": [], "host_crystal": {"space_group": "F-43m", "a_b_c_Å": {"HSE06": [5.902, 5.902, 5.902], "DD-r²SCAN": [5.892, 5.892, 5.892], "r²SCAN": [5.907, 5.907, 5.907]}, "volume_per_atom_Å3": {"HSE06": 25.7, "DD-r²SCAN": 25.57, "r²SCAN": 25.76}, "bulk_modulus_GPa": {"HSE06": 69, "DD-r²SCAN": 71, "r²SCAN": 68}, "elastic_constants_in_HSE06_GPa": {"C11": 100, "C12": 54, "C44": 47}, "band_gap_eV": {"HSE06": 1.36, "DD-r²SCAN": 1.53, "r²SCAN": 1.03}, "gap_under_pressure_meV_per_GPa": {"HSE06": 88.5, "DD-r²SCAN": 87.7, "r²SCAN": 85.5}}, "states": [{"charge": 0, "net_spin_μB": 0, "structure_in_HSE06": {"point_group_within_0.04_Å": "3m", "in_words": "One Be has 3 P at 2.22 to 2.23 Å and 1 Se at 2.48 Å, and lies 0.16 Å from a site of In, which in the perfect crystal has 4 neighbours at a mean 2.56 Å. One Se has 1 Be at 2.48 Å and 3 In at 2.72 Å, and lies 0.24 Å from a site of P, which in the perfect crystal has 4 neighbours at a mean 2.56 Å.", "nearest_atoms_Å": ["Be 0.72 -0.72 -0.72", "Se -0.72 0.72 0.72", "P -0.68 -1.94 -1.94", "P 1.94 0.68 -1.94", "P 1.94 -1.94 0.68", "In -2.36 2.36 -0.69", "In 0.69 2.36 2.36", "In -2.36 -0.69 2.36"]}, "Bader_charges_and_volumes_in_HSE06": "Be +1.59 e and 2.8 Å³; Se -0.97 e and 34.4 Å³; the perfect host's In +0.99 e and 21.4 Å³; the perfect host's P -0.99 e and 30.0 Å³", "elastic_dipole_eV": {"HSE06": [-7.6, -7.6, -7.6, 0.5, -0.5, -0.5], "DD-r²SCAN": [-7.6, -7.6, -7.6, 0.6, -0.6, -0.6], "r²SCAN": [-7.4, -7.4, -7.4, 0.5, -0.5, -0.5]}, "relaxation_volume_Å3": {"HSE06": -17.6, "DD-r²SCAN": -17.0, "r²SCAN": -17.4}, "slopes_of_the_formation_energy": {"meV_per_%_of_biaxial_strain": {"(0 0 1), (0 1 0), (1 0 0)": {"HSE06": 71, "DD-r²SCAN": 69, "r²SCAN": 68}}, "meV_per_%_of_strain_under_uniaxial_stress": {"[1 1 0], [0 1 -1], [1 0 1]": {"HSE06": 40, "DD-r²SCAN": 40, "r²SCAN": 39}, "[1 -1 0], [1 0 -1], [0 1 1]": {"HSE06": 30, "DD-r²SCAN": 28, "r²SCAN": 28}}}}], "agreement_of_the_methods": "Each of the defect's volumes and slopes has 3 methods. Of the 4 that aren't close to zero, they agree on every sign, and their range is a median 4% of the largest size.", "series_in_HSE06": {"hydrostatic_pressure": {"volume_change_%": [-1.5, 0.0, 1.5], "pressure_GPa": [1.08, 0.0, -1.0], "band_gap_eV": [1.456, 1.364, 1.272], "charge_0": {"change_in_formation_energy_meV": [-118, 0, 111], "mean_distance_from_Be_to_its_3_nearest_P_Å": [2.21, 2.224, 2.238], "mean_distance_from_Se_to_its_1_nearest_Be_Å": [2.447, 2.479, 2.514]}}, "biaxial_strain_on_(0 0 1)_unless_another_is_named": {"strain_%": [-2.0, -1.0, 0.0, 1.0, 2.0], "stress_GPa": [-2.05, -0.99, 0.0, 0.94, 1.82], "volume_change_per_unit_strain": 0.93, "band_gap_eV": [1.398, 1.384, 1.364, 1.24, 1.119], "charge_0": {"change_in_formation_energy_meV": [-149, -73, 0, 69, 135], "mean_distance_from_Be_to_its_3_nearest_P_Å": [2.207, 2.216, 2.224, 2.233, 2.242], "mean_distance_from_Se_to_its_1_nearest_Be_Å": [2.441, 2.46, 2.479, 2.501, 2.524]}}, "uniaxial_stress_along_[1 1 0]_unless_another_is_named": {"strain_%": [-1.0, 0.0, 1.0], "stress_GPa": [-0.97, 0.0, 0.94], "volume_change_per_unit_strain": 0.46, "band_gap_eV": [1.339, 1.364, 1.302], "charge_0": {"direction": ["[1 1 0]", null, "[1 -1 0]"], "change_in_formation_energy_meV": [-41, 0, 29], "mean_distance_from_Be_to_its_3_nearest_P_Å": [2.217, 2.224, 2.226], "mean_distance_from_Se_to_its_1_nearest_Be_Å": [2.484, 2.479, 2.503]}}}, "run_times": ["HSE06 relaxation and search for lower states of the perfect supercell, in the DFT code (256 atoms): 72 s on one H200.", "HSE06 relaxation and search for lower states, in the DFT code (256 atoms): 84 s on one H100.", "HSE06 relaxations and searches for lower states under strain of the perfect supercell, in the DFT code, 4 runs (256 atoms): 112 to 225 s each on one H200.", "HSE06 relaxations and searches for lower states under strain, in the DFT code (256 atoms): 592 s on one H100.", "DD-r²SCAN relaxation and search for lower states of the perfect supercell, in the DFT code (256 atoms): 83 s on one H200.", "DD-r²SCAN relaxation and search for lower states, in the DFT code (256 atoms): 111 s on one H100.", "r²SCAN relaxation and search for lower states of the perfect supercell, in the DFT code (256 atoms): 167 s on 32 vCPUs (AMD EPYC).", "r²SCAN relaxation and search for lower states, in the DFT code (256 atoms): 391 s on 32 vCPUs (AMD EPYC 9755)."]}